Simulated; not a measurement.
{"material": "Pnma LaScO₃(100) on F-43m YNiSb(110)", "family": "junctions of semiconductors and insulators", "design": {"substrate": "YNiSb", "film": "LaScO3", "fit": 1}, "method": "One abrupt interface between two stoichiometric slabs in vacuum, at 0 K, with the film strained to the substrate. Indices are on the axes of each space group's standard setting. Each crystal was relaxed beforehand in r²SCAN+rVV10 in VASP. The learned potential PET-MAD ranked its faces and endings, and with D3 chose the arrangement, and but for magnetic metals and some other magnets set the film's thinning and inner displacements and each slab's far face, which DFT holds as they are. r²SCAN+rVV10 in our DFT code (PAW, 480 eV, dipole correction) relaxed up to 6 Å on each side of the interface, and the same atoms of each slab alone, for up to three pairs of endings. The values are those of the pair with the highest work of separation less the cost of its two cuts, which is the potential's less what the bare slabs gain in DFT. Band edges are those of the unstrained bulk crystals in HSE06, plus any spin–orbit shift from r²SCAN in VASP, lined up by the atoms' potentials in each slab's middle, and followed to the interface along any field there.", "check_against_measurements": {"summary": "The valence offsets were compared with published measurements on 103 pairs, whatever face was measured, and the conduction offsets on 40, many of them derived from measured gaps. They were 0.91 and 0.93 eV off (root mean square). Half of the valence offsets were within 0.38 eV, but 19 missed by over 1 eV, and the worst by 3.9 eV. Sorted afterwards, those with a face that is said to be made neutral by a partly filled plane, or with a warning of a field, did no better than predicting no change, and those with a gap of over 6 eV were about 1.2 eV off. The work and the dipole are unchecked. About a fifth of the library was added after this comparison: most of its magnets, ordered alloys and semimetals, every crystal of over 24 atoms, and those with Pr, Nd or a noble gas.", "properties": {"valence offset": {"bar": "missed, with a mean error in a change of 0.92 eV, against a bar of 0.35 and 1.76 for predicting no change", "least_change_taken_as_resolved": "0.95 eV"}, "conduction offset": {"bar": "missed, with a mean error in a change of 0.70 eV, against a bar of 0.35 and 1.42 for predicting no change", "least_change_taken_as_resolved": "0.95 eV"}}}, "known_limit": "Our DFT code often warns that a k-mesh, which is shifted off Γ, lacks the crystal's symmetry. For 107 bulk crystals with that warning, the HSE06 gaps were within 0.1 eV of VASP's. Its effect on the slabs is untested.", "warnings": ["Nothing tests how far the two crystals would react in time, or whether this interface could be grown. Other faces, endings or oxygen contents can give very different values."], "caution": "Some of these results are doubtful; see the notes after them.", "substrate": {"formula": "YNiSb", "space_group": "F-43m", "lattice_lengths_A": [6.312, 6.312, 6.312], "face": "(110)", "cells_in_the_ending": 1, "outer_planes_before_relaxing": "YNiSb, YNiSb at 2.2 Å", "on_the_relaxed_bare_face": "each element's outermost atom lies at a depth of 0.0 Å for Sb, 0.1 Å for Y and 0.3 Å for Ni", "hse06_gap_eV": 0.4, "r2scan_rvv10_gap_without_spin_orbit_coupling_eV": 0.4, "spin_orbit_coupling_included": true, "bare_ionisation_energy_eV": 3.8, "bare_electron_affinity_eV": 3.4}, "film": {"formula": "LaScO3", "space_group": "Pnma", "lattice_lengths_A": [5.786, 8.083, 5.672], "face": "(100)", "cells_in_the_ending": 1, "outer_planes_before_relaxing": "O₂, LaSc₂O at 1.1 Å, LaO at 1.4 Å, O₂ at 2.4 Å", "on_the_relaxed_bare_face": "each element's outermost atom lies at a depth of 0.0 Å for O, 0.6 Å for La and 0.9 Å for Sc", "note": "The lattice lengths are the unstrained crystal's, and the bare levels the strained film's.", "hse06_gap_eV": 5.84, "r2scan_rvv10_gap_without_spin_orbit_coupling_eV": 4.51, "spin_orbit_coupling_included": true, "bare_ionisation_energy_eV": 7.0, "bare_electron_affinity_eV": 1.16}, "fit": "2 cells of LaScO₃(100) on 3 of YNiSb(110), with [010] along [1-1-2], in 84.5 Å² and 230 atoms; the film is strained by −3.6% and −4.4% in the plane and +3.6% along its normal", "values": {"valence_offset_eV": -3.76, "conduction_offset_eV": 1.68, "work_of_separation_J_per_m2": 1.17, "shortest_distance_across_A": 2.15, "interface_dipole_eV": -0.55, "alignment": "straddling (type I), with the lower conduction edge in YNiSb and the higher valence edge in YNiSb"}, "standard_errors": {}, "definitions": {"valence_offset_eV": "The film's valence edge less the substrate's.", "conduction_offset_eV": "The film's conduction edge less the substrate's.", "work_of_separation_J_per_m2": "The energy to part the interface into two relaxed slabs, with the film still strained.", "shortest_distance_across_A": "The shortest distance between an atom of the substrate and one of the film.", "interface_dipole_eV": "How far joining raises the film's levels against the substrate's, from where a common vacuum level puts them."}, "search": ["the learned potential PET-MAD, with D3's dispersion, relaxed 32 placings, and has a work of separation of 1.30 J/m² for this one", "YNiSb ends, before relaxing and in one cell of its face, in YNiSb, YNiSb at 2.2 Å", "LaScO₃ ends, before relaxing and in one cell of its face, in O₂, LaSc₂O at 1.1 Å, LaO at 1.4 Å, O₂ at 2.4 Å"], "other_endings": [], "bonding": "shortest distance across 2.15 Å (O–Y, the film's atom first); contacts within 1.17 times their covalent radii and 0.7 Å of both atoms' shortest: O–Y 4.7 per nm² at 2.15–2.59 Å, La–Ni 2.4 per nm² at 2.90–3.65 Å, La–Sb 2.4 per nm² at 3.46–3.67 Å, Sc–Sb 2.4 per nm² at 3.55–3.58 Å", "structure": {"cell_A": [[4.463, 6.312, 0.0], [-8.927, 6.312, 0.0], [0.0, 0.0, 56.0]], "symbols": "Y Ni Sb Y Ni Sb Y Ni Sb Y Ni Sb Y Ni Sb Y Ni Sb Y Ni Sb Y Ni Sb Y Ni Sb Y Ni Sb Y Ni Sb Y Ni Sb Y Ni Sb Y Ni Sb Y Ni Sb Y Ni Sb Y Ni Sb Y Ni Sb Y Ni Sb Y Ni Sb Y Ni Sb Y Ni Sb Y Ni Sb Y Ni Sb Y Ni Sb Y Ni Sb Y Ni Sb Y Ni Sb Y Ni Sb Y Ni Sb O O La O Sc Sc O La O O O O La O Sc Sc O La O O O O La O Sc Sc O La O O O O La O Sc Sc O La O O O O La O Sc Sc O La O O O O La O Sc Sc O La O O O O La O Sc Sc O La O O O O La O Sc Sc O La O O O O La O Sc Sc O La O O O O La O Sc Sc O La O O O O La O Sc Sc O La O O O O La O Sc Sc O La O O O O La O Sc Sc O La O O O O La O Sc Sc O La O O", "substrate_atoms": 90, "positions_from_the_learned_potential_A": [[-2.23, 9.51, 6.99], [-4.47, 7.82, 7.18], [-2.23, 6.38, 6.92], [-4.46, 6.31, 9.23], [-2.23, 11.02, 9.23], [-4.47, 9.48, 9.21], [-2.23, 9.47, 11.46], [-4.46, 7.89, 11.46], [-2.23, 6.31, 11.46], [-4.46, 6.31, 13.69], [-6.69, 4.73, 13.69], [-4.46, 9.47, 13.69], [-2.23, 9.47, 15.92], [-4.46, 7.89, 15.92], [-2.23, 6.31, 15.92], [-4.46, 6.31, 18.16], [-6.69, 4.73, 18.16], [-4.46, 9.47, 18.16], [-2.23, 9.47, 20.39], [-4.46, 7.89, 20.39], [-2.23, 6.31, 20.39], [-4.46, 6.31, 22.63], [-6.69, 4.74, 22.6], [-4.48, 9.46, 22.61], [-2.26, 9.44, 24.8], [-4.48, 7.82, 24.94], [-2.26, 6.34, 24.91], [-4.54, 6.28, 27.35], [-2.25, 10.84, 26.91], [-4.47, 9.45, 27.1], [2.23, 3.2, 6.99], [-0.0, 1.51, 7.18], [-6.69, 6.38, 6.92], [-4.46, 12.62, 9.23], [2.23, 4.71, 9.23], [-0.0, 3.17, 9.21], [2.23, 3.16, 11.46], [0.0, 1.58, 11.46], [-6.69, 6.31, 11.46], [0.0, 0.0, 13.69], [2.23, 4.73, 13.69], [0.0, 3.16, 13.69], [-6.69, 9.47, 15.92], [0.0, 1.58, 15.92], [-6.69, 6.31, 15.92], [0.0, 0.0, 18.16], [2.23, 4.73, 18.16], [0.0, 3.16, 18.16], [2.23, 3.16, 20.39], [0.0, 1.58, 20.39], [-6.69, 6.31, 20.39], [-8.91, 6.31, 22.62], [2.24, 4.74, 22.6], [0.0, 3.16, 22.6], [2.23, 3.16, 24.83], [0.01, 1.6, 24.79], [-6.68, 6.31, 24.9], [0.04, 0.06, 27.1], [2.26, 4.74, 26.87], [-0.01, 3.28, 27.09], [-2.23, 3.2, 6.99], [-0.0, 7.82, 7.18], [2.23, 6.38, 6.92], [0.0, 6.31, 9.23], [-2.23, 4.71, 9.23], [-4.47, 3.17, 9.21], [-2.23, 3.16, 11.46], [0.0, 7.89, 11.46], [2.23, 6.31, 11.46], [0.0, 6.31, 13.69], [-2.23, 4.73, 13.69], [-4.46, 3.16, 13.69], [-2.23, 3.16, 15.92], [-0.0, 7.89, 15.92], [2.23, 6.31, 15.92], [0.0, 6.31, 18.16], [-2.23, 4.73, 18.16], [-4.46, 3.16, 18.16], [-2.23, 3.16, 20.39], [-0.0, 7.89, 20.39], [2.23, 6.31, 20.39], [-0.01, 6.31, 22.62], [-2.24, 4.75, 22.6], [0.01, 9.46, 22.59], [-2.2, 3.21, 24.84], [0.02, 7.91, 24.78], [2.24, 6.37, 24.83], [0.03, 6.38, 27.14], [-2.26, 4.79, 27.06], [-4.45, 3.2, 26.94], [2.78, 6.93, 49.08], [0.69, 3.98, 49.07], [0.17, 1.83, 48.5], [-4.71, 10.02, 48.55], [-5.23, 8.13, 48.11], [-3.11, 11.14, 48.11], [-1.83, 3.24, 48.22], [2.43, 4.97, 47.9], [-8.73, 6.22, 46.94], [-6.94, 8.75, 46.94], [1.94, 7.24, 46.34], [0.12, 4.67, 46.34], [-6.61, 6.63, 45.56], [2.85, 4.67, 45.4], [1.3, 3.4, 45.18], [3.53, 6.55, 45.19], [-0.28, 2.15, 44.98], [0.23, 6.52, 44.79], [-8.29, 5.92, 43.98], [-6.51, 8.44, 43.98], [2.42, 6.86, 43.39], [0.64, 4.34, 43.38], [0.23, 1.78, 42.53], [-4.74, 10.03, 42.4], [-5.41, 8.14, 42.18], [-3.18, 11.3, 42.19], [-1.62, 3.09, 41.97], [2.34, 5.03, 41.84], [-8.77, 6.26, 40.98], [-6.98, 8.78, 40.97], [1.94, 7.2, 40.4], [0.16, 4.68, 40.39], [-6.58, 6.6, 39.53], [2.85, 4.67, 39.4], [1.29, 3.41, 39.18], [3.52, 6.56, 39.19], [-0.27, 2.14, 38.97], [0.24, 6.52, 38.85], [-8.29, 5.92, 37.99], [-6.51, 8.44, 37.98], [2.42, 6.86, 37.39], [0.64, 4.34, 37.39], [0.23, 1.78, 36.54], [-4.74, 10.03, 36.41], [-5.41, 8.14, 36.19], [-3.18, 11.3, 36.19], [-1.62, 3.09, 35.98], [2.34, 5.03, 35.85], [-8.77, 6.26, 34.98], [-6.98, 8.78, 34.98], [1.95, 7.19, 34.41], [0.17, 4.66, 34.41], [-6.55, 6.57, 33.61], [2.83, 4.68, 33.38], [1.29, 3.38, 33.2], [3.51, 6.57, 33.19], [-0.32, 2.17, 32.97], [0.24, 6.47, 32.91], [-8.25, 6.02, 31.97], [-6.43, 8.41, 32.12], [2.32, 6.8, 31.41], [0.51, 4.36, 31.34], [0.02, 1.94, 30.55], [-4.51, 9.94, 30.35], [-5.54, 8.09, 30.31], [-3.16, 11.5, 30.25], [-1.94, 3.22, 30.1], [2.34, 4.86, 29.73], [4.36, 6.27, 29.24], [-7.06, 8.94, 29.51], [-1.69, 10.08, 49.08], [-3.77, 7.13, 49.07], [-4.3, 4.99, 48.5], [-0.25, 6.86, 48.55], [-0.77, 4.97, 48.11], [1.36, 7.98, 48.11], [-6.29, 6.4, 48.22], [-2.04, 8.12, 47.9], [-4.27, 3.07, 46.94], [-2.48, 5.6, 46.94], [-2.53, 10.39, 46.34], [-4.34, 7.83, 46.34], [-2.15, 3.47, 45.56], [-1.61, 7.82, 45.4], [-3.16, 6.55, 45.18], [-0.93, 9.71, 45.19], [-4.74, 5.3, 44.98], [-4.23, 9.68, 44.79], [-3.83, 2.76, 43.98], [-2.05, 5.28, 43.98], [-2.04, 10.02, 43.39], [-3.82, 7.5, 43.38], [-4.23, 4.94, 42.53], [-0.27, 6.87, 42.4], [-0.94, 4.98, 42.18], [1.29, 8.14, 42.19], [-6.08, 6.24, 41.97], [-2.12, 8.18, 41.84], [-4.31, 3.1, 40.98], [-2.52, 5.62, 40.97], [-2.52, 10.36, 40.4], [-4.3, 7.84, 40.39], [-2.12, 3.45, 39.53], [-1.61, 7.82, 39.4], [-3.17, 6.56, 39.18], [-0.94, 9.72, 39.19], [-4.73, 5.3, 38.97], [-4.23, 9.67, 38.85], [-3.83, 2.76, 37.99], [-2.05, 5.28, 37.98], [-2.04, 10.02, 37.39], [-3.82, 7.5, 37.39], [-4.23, 4.94, 36.54], [-0.27, 6.87, 36.41], [-0.94, 4.98, 36.19], [1.29, 8.14, 36.19], [-6.08, 6.24, 35.98], [-2.12, 8.18, 35.85], [-4.31, 3.1, 34.98], [-2.52, 5.62, 34.98], [-2.51, 10.36, 34.41], [-4.32, 7.82, 34.39], [-2.15, 3.47, 33.57], [-1.6, 7.81, 33.45], [-3.17, 6.6, 33.18], [-0.96, 9.69, 33.21], [-4.65, 5.24, 32.96], [-4.23, 9.69, 32.84], [0.63, 8.88, 32.15], [-1.97, 5.44, 31.88], [-2.07, 10.18, 31.45], [-3.82, 7.5, 31.4], [-4.19, 4.85, 30.6], [0.26, 6.43, 29.37], [-1.09, 5.02, 30.09], [1.17, 8.11, 30.29], [-5.82, 6.17, 29.51], [-2.37, 8.39, 29.67], [-0.36, 9.18, 29.69], [-2.69, 6.0, 28.88]], "relaxed_positions_A": [[-2.23, 9.51, 6.99], [-4.47, 7.82, 7.18], [-2.23, 6.38, 6.92], [-4.46, 6.31, 9.23], [-2.23, 11.02, 9.23], [-4.47, 9.48, 9.21], [-2.23, 9.47, 11.46], [-4.46, 7.89, 11.46], [-2.23, 6.31, 11.46], [-4.46, 6.31, 13.69], [-6.69, 4.73, 13.69], [-4.46, 9.47, 13.69], [-2.23, 9.47, 15.92], [-4.46, 7.89, 15.92], [-2.23, 6.31, 15.92], [-4.46, 6.31, 18.16], [-6.69, 4.73, 18.16], [-4.46, 9.47, 18.16], [-2.23, 9.47, 20.39], [-4.46, 7.89, 20.39], [-2.23, 6.31, 20.39], [-4.46, 6.3, 22.64], [-6.69, 4.74, 22.61], [-4.47, 9.45, 22.62], [-2.24, 9.44, 24.82], [-4.49, 7.81, 24.93], [-2.26, 6.33, 24.91], [-4.51, 6.23, 27.3], [-2.27, 10.83, 26.95], [-4.5, 9.41, 27.12], [2.23, 3.2, 6.99], [-0.0, 1.51, 7.18], [-6.69, 6.38, 6.92], [-4.46, 12.62, 9.23], [2.23, 4.71, 9.23], [-0.0, 3.17, 9.21], [2.23, 3.16, 11.46], [0.0, 1.58, 11.46], [-6.69, 6.31, 11.46], [0.0, 0.0, 13.69], [2.23, 4.73, 13.69], [0.0, 3.16, 13.69], [-6.69, 9.47, 15.92], [0.0, 1.58, 15.92], [-6.69, 6.31, 15.92], [0.0, 0.0, 18.16], [2.23, 4.73, 18.16], [0.0, 3.16, 18.16], [2.23, 3.16, 20.39], [0.0, 1.58, 20.39], [-6.69, 6.31, 20.39], [-8.92, 6.31, 22.62], [2.24, 4.73, 22.61], [0.0, 3.16, 22.6], [2.22, 3.13, 24.84], [0.01, 1.56, 24.78], [-6.67, 6.29, 24.9], [0.02, 0.02, 27.07], [2.24, 4.71, 26.85], [-0.04, 3.26, 27.12], [-2.23, 3.2, 6.99], [-0.0, 7.82, 7.18], [2.23, 6.38, 6.92], [0.0, 6.31, 9.23], [-2.23, 4.71, 9.23], [-4.47, 3.17, 9.21], [-2.23, 3.16, 11.46], [0.0, 7.89, 11.46], [2.23, 6.31, 11.46], [0.0, 6.31, 13.69], [-2.23, 4.73, 13.69], [-4.46, 3.16, 13.69], [-2.23, 3.16, 15.92], [0.0, 7.89, 15.92], [2.23, 6.31, 15.92], [0.0, 6.31, 18.16], [-2.23, 4.73, 18.16], [-4.46, 3.16, 18.16], [-2.23, 3.16, 20.39], [0.0, 7.89, 20.39], [2.23, 6.31, 20.39], [-0.02, 6.3, 22.61], [-2.24, 4.75, 22.6], [0.0, 9.46, 22.6], [-2.21, 3.21, 24.83], [0.02, 7.88, 24.75], [2.22, 6.38, 24.84], [0.01, 6.36, 27.11], [-2.24, 4.8, 27.04], [-4.43, 3.13, 26.95], [2.8, 6.9, 49.08], [0.72, 3.95, 49.08], [0.19, 1.8, 48.51], [-4.69, 9.99, 48.56], [-5.21, 8.1, 48.11], [-3.08, 11.11, 48.12], [-1.8, 3.21, 48.23], [2.45, 4.94, 47.9], [-8.71, 6.2, 46.95], [-6.92, 8.73, 46.95], [1.96, 7.21, 46.35], [0.15, 4.64, 46.35], [-6.59, 6.6, 45.56], [2.88, 4.64, 45.4], [1.33, 3.37, 45.19], [3.56, 6.52, 45.19], [-0.26, 2.12, 44.98], [0.26, 6.49, 44.8], [-8.27, 5.89, 43.99], [-6.48, 8.41, 43.98], [2.45, 6.84, 43.39], [0.66, 4.31, 43.39], [0.26, 1.76, 42.53], [-4.71, 10.0, 42.41], [-5.38, 8.11, 42.19], [-3.15, 11.27, 42.19], [-1.59, 3.06, 41.98], [2.37, 5.0, 41.84], [-8.74, 6.23, 40.98], [-6.96, 8.75, 40.98], [1.96, 7.17, 40.4], [0.18, 4.65, 40.4], [-6.56, 6.58, 39.54], [2.87, 4.64, 39.41], [1.31, 3.38, 39.19], [3.54, 6.53, 39.19], [-0.25, 2.11, 38.98], [0.26, 6.49, 38.85], [-8.27, 5.89, 37.99], [-6.48, 8.41, 37.99], [2.45, 6.84, 37.4], [0.66, 4.31, 37.4], [0.26, 1.76, 36.54], [-4.71, 10.0, 36.41], [-5.38, 8.11, 36.2], [-3.15, 11.27, 36.2], [-1.59, 3.06, 35.98], [2.37, 5.0, 35.85], [-8.74, 6.23, 34.99], [-6.96, 8.75, 34.99], [1.97, 7.15, 34.43], [0.2, 4.64, 34.42], [-6.53, 6.54, 33.59], [2.85, 4.65, 33.37], [1.31, 3.36, 33.18], [3.52, 6.55, 33.18], [-0.3, 2.14, 33.0], [0.27, 6.44, 32.89], [-8.26, 6.0, 31.95], [-6.42, 8.38, 32.09], [2.34, 6.78, 31.4], [0.53, 4.34, 31.36], [0.04, 1.91, 30.53], [-4.51, 9.92, 30.34], [-5.52, 8.07, 30.25], [-3.16, 11.47, 30.24], [-1.93, 3.2, 30.13], [2.35, 4.86, 29.75], [4.38, 6.24, 29.21], [-7.04, 8.94, 29.5], [-1.66, 10.06, 49.08], [-3.74, 7.11, 49.08], [-4.27, 4.96, 48.51], [-0.23, 6.83, 48.56], [-0.74, 4.94, 48.11], [1.38, 7.95, 48.12], [-6.26, 6.37, 48.23], [-2.01, 8.1, 47.9], [-4.24, 3.04, 46.95], [-2.45, 5.57, 46.95], [-2.5, 10.37, 46.35], [-4.32, 7.8, 46.35], [-2.12, 3.44, 45.56], [-1.58, 7.79, 45.4], [-3.14, 6.53, 45.19], [-0.91, 9.68, 45.19], [-4.72, 5.28, 44.98], [-4.21, 9.65, 44.8], [-3.8, 2.73, 43.99], [-2.02, 5.26, 43.98], [-2.02, 9.99, 43.39], [-3.8, 7.47, 43.39], [-4.2, 4.91, 42.53], [-0.25, 6.85, 42.41], [-0.92, 4.95, 42.19], [1.31, 8.11, 42.19], [-6.05, 6.22, 41.98], [-2.1, 8.15, 41.84], [-4.28, 3.08, 40.98], [-2.5, 5.59, 40.98], [-2.5, 10.33, 40.4], [-4.28, 7.81, 40.4], [-2.1, 3.42, 39.54], [-1.59, 7.8, 39.41], [-3.15, 6.53, 39.19], [-0.92, 9.69, 39.19], [-4.71, 5.27, 38.98], [-4.2, 9.65, 38.85], [-3.8, 2.73, 37.99], [-2.02, 5.26, 37.99], [-2.02, 9.99, 37.4], [-3.8, 7.47, 37.4], [-4.2, 4.91, 36.54], [-0.25, 6.85, 36.41], [-0.92, 4.95, 36.2], [1.31, 8.11, 36.2], [-6.05, 6.22, 35.98], [-2.1, 8.15, 35.85], [-4.28, 3.08, 34.99], [-2.5, 5.59, 34.99], [-2.49, 10.33, 34.42], [-4.29, 7.8, 34.4], [-2.14, 3.46, 33.56], [-1.58, 7.79, 33.47], [-3.14, 6.58, 33.16], [-0.94, 9.66, 33.2], [-4.61, 5.21, 33.0], [-4.2, 9.66, 32.81], [0.65, 8.84, 32.16], [-1.94, 5.44, 31.88], [-2.08, 10.19, 31.5], [-3.82, 7.48, 31.39], [-4.19, 4.85, 30.6], [0.26, 6.41, 29.38], [-1.08, 5.0, 30.07], [1.18, 8.09, 30.26], [-5.85, 6.14, 29.51], [-2.35, 8.32, 29.61], [-0.37, 9.15, 29.8], [-2.68, 5.97, 28.93]], "largest_force_eV_per_A": 0.045}, "notes_on_the_results": {"warnings": ["In the slab of LaScO₃, the elements' potentials have shifted from the bulk's by amounts that differ by 0.37 eV, and their mean places its edges.", "The joined cell has rearranged, moving an atom of O in LaScO₃ by 1.2 Å, and another search could end elsewhere."]}, "run_times": ["structure search with the learned potential PET-MAD and D3 (230 atoms): 367 s on 16 vCPUs (AMD EPYC).", "r²SCAN+rVV10 potentials and edges of a bulk crystal in our DFT code, 2 runs (3 to 20 atoms): 7 to 11 s each on 16 vCPUs (AMD EPYC, Intel Xeon).", "HSE06 band edges of a bulk crystal in our DFT code (3 atoms): 7 s on 16 vCPUs (AMD EPYC).", "HSE06 band edges of a bulk crystal in our DFT code (20 atoms): 10 s on 60 vCPUs (AMD EPYC).", "r²SCAN+rVV10 relaxation of a slab in our DFT code, 3 runs (90 to 230 atoms): 96 to 2,604 s each on 16 vCPUs (AMD EPYC, Intel Xeon).", "r²SCAN+rVV10 single point of a slab in our DFT code, 3 runs (90 to 230 atoms): 48 to 470 s each on 16 vCPUs (AMD EPYC, Intel Xeon)."]}